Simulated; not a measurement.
{"series": "Zn in place of Cu at the dislocations of Cu", "what_changes": "the dislocation", "about": "These values are gathered from the members' own records, and the series may have further members that aren't given here. A pair of members is compared in the methods that have both. The methods disagree on it if two put it in opposite orders, each by more than any stated margin, and it's otherwise too close to tell if one is within that margin. Signs are counted likewise. A percentage is null where the mean size is within the margin. Agreement between methods doesn't show that they're right.", "quantities": [{"quantity": "the binding energy at the best place found, in eV (positive for attraction)", "methods_and_checks": ["Plane-wave PAW DFT, on periodic arrays of dislocations 1 to 4 nm apart. PBEsol relaxed the structures, or RPBE those of Fe, Co and Ni, and the other methods are single points. This kind of calculation narrowly missed its check against measurements. r²SCAN gave 9 of 13 bindings within a factor of 1.5 (median error 18%), while H in Al, N in Fe, O in Ta and Ag in Al were 36 to 70% too weak. Differences between like cases had 13 of 16 signs right, but a median error of 53%, where 50% was allowed. That covers only the hosts Al, Fe, Ni, Cu, Ag, Ta and W."], "members": [{"member": "1/2⟨110⟩ 60° dislocation", "PBEsol": 0.09, "r²SCAN": 0.08, "RPBE": 0.06}, {"member": "1/2⟨110⟩ edge dislocation", "PBEsol": 0.09, "r²SCAN": 0.09, "RPBE": 0.08}], "agreement": {"margin": 0.03, "all methods": {"on_each_member's_sign": {"agree": 2, "disagree": 0}, "on_each_pair's_order": {"agree": 0, "disagree": 0, "too_close_to_tell": 1}}, "r²SCAN against PBEsol": {"on_each_member's_sign": {"agree": 2, "disagree": 0}, "on_each_pair's_order": {"agree": 0, "disagree": 0, "too_close_to_tell": 1}, "mean_difference": -0.005, "mean_absolute_difference_as_percent_of_the_mean_size": 5.6, "mean_absolute_difference_in_changes_between_members_as_percent_of_their_mean_size": null}, "RPBE against PBEsol": {"on_each_member's_sign": {"agree": 2, "disagree": 0}, "on_each_pair's_order": {"agree": 0, "disagree": 0, "too_close_to_tell": 1}, "mean_difference": -0.02, "mean_absolute_difference_as_percent_of_the_mean_size": 22.2, "mean_absolute_difference_in_changes_between_members_as_percent_of_their_mean_size": null}}}]}